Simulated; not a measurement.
{"series": "Ta clusters on W(110), with half a layer of O in threefold hollows (2×1)", "what_changes": "the number of atoms", "about": "These values are gathered from the members' own records, and the series may have further members that aren't given here. A pair of members is compared in the methods that have both. The methods disagree on it if two put it in opposite orders, each by more than any stated margin, and it's otherwise too close to tell if one is within that margin. Signs are counted likewise. A percentage is null where the mean size is within the margin. Agreement between methods doesn't show that they're right.", "quantities": [{"quantity": "energy per atom over the bulk metal, in eV", "methods_and_checks": ["Slab DFT in our DFT code, on the lowest flat and heaped clusters that a search with learned potentials and DFT found. Each semilocal method relaxed those, and any hybrid's or VASP's values are single points. A positive binding is a gain. One that breaks or much stretches a bond of the slab counts as reacted, and is used only where no other was found, or where most clusters react. A cluster is heaped if an atom sits on top of others, or stands over 1.2 Å above one and clearly further from the slab, so an upright one counts. Any other is called flat, and can be tilted, puckered or even three-dimensional. Either may be a saddle. This method missed our own marks against measurements. In r²SCAN+rVV10, dimers' binding on metals had a median error of 47% (0.09 eV; always guessing the measured median gives 34%), too strong in 6 of 14, with the right sign in 10 of 11 changes over 0.1 eV. Lone atoms' binding, nearly all on metals, had a median error of 26% (0.53 eV; always guessing the measured median gives 15%), too strong in 21 of 26, with the right sign in 48 of 62 changes over 0.1 eV. Whether the flat cluster of six is the lower gave the observed wetting in 50 of 59 pairs, and wrongly said 'wets' in 9 and 'does not wet' in 0, while guessing that metals alone are wetted gets 50. No nitride, silica or passivated face was among these. The search can miss a form's lowest cluster, and the slab, its mesh or a sheet's cell can be too small. A search of twice the effort from another seed, on 25 random pairs whose surface mostly stays intact, ended over 0.1 eV lower for 8 of 129 structures and as much higher for 1 (by at most 1.2 eV, or 11% of that one's binding against free atoms). It found 6 forms that the first hadn't, and missed 3. With a denser mesh (and a metal one layer thicker) or a wider sheet, the binding per atom of 12 clusters of four against free atoms moved by at most 0.09 eV (2%). Heaped less flat moved by at most 0.11 eV (10% of its mean size), but for one case whose new search missed the lowest heap, by 2.0 eV."], "members": [{"member": "2 atoms", "note": "The surface reacts, and a lower structure may well have been missed.", "r²SCAN+rVV10": 0.24, "RPBE": 0.06, "PBEsol": 0.31}, {"member": "3 atoms", "note": "The surface reacts, and a lower structure may well have been missed.", "r²SCAN+rVV10": 0.07, "RPBE": -0.13, "PBEsol": 0.18}], "agreement": {"margin": 0.04, "all methods": {"on_each_member's_sign": {"agree": 1, "disagree": 1}, "on_each_pair's_order": {"agree": 1, "disagree": 0}}, "RPBE against r²SCAN+rVV10": {"on_each_member's_sign": {"agree": 1, "disagree": 1}, "on_each_pair's_order": {"agree": 1, "disagree": 0}, "mean_difference": -0.19, "mean_absolute_difference_as_percent_of_the_mean_size": 122.6, "mean_absolute_difference_in_changes_between_members_as_percent_of_their_mean_size": 11.8}, "PBEsol against r²SCAN+rVV10": {"on_each_member's_sign": {"agree": 2, "disagree": 0}, "on_each_pair's_order": {"agree": 1, "disagree": 0}, "mean_difference": 0.09, "mean_absolute_difference_as_percent_of_the_mean_size": 58.1, "mean_absolute_difference_in_changes_between_members_as_percent_of_their_mean_size": 23.5}}}]}